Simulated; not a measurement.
{"material": "P-4m2 AlInAs₂(100) [zincblende (110)] on P-4m2 InGaAs₂(100) [zincblende (110)]", "family": "junctions of semiconductors and insulators", "design": {"substrate": "InGaAs2", "film": "AlInAs2", "fit": 1}, "method": "One abrupt interface between two stoichiometric slabs in vacuum, at 0 K, with the film strained to the substrate. Indices are on the axes of each space group's standard setting. Each crystal was relaxed beforehand in r²SCAN+rVV10 in VASP. The learned potential PET-MAD ranked its faces and endings, and with D3 chose the arrangement, and but for magnetic metals and some other magnets set the film's thinning and inner displacements and each slab's far face, which DFT holds as they are. r²SCAN+rVV10 in our DFT code (PAW, 480 eV, dipole correction) relaxed up to 6 Å on each side of the interface, and the same atoms of each slab alone, for up to three pairs of endings. The values are those of the pair with the highest work of separation less the cost of its two cuts, which is the potential's less what the bare slabs gain in DFT. Band edges are those of the unstrained bulk crystals in HSE06, plus any spin–orbit shift from r²SCAN in VASP, lined up by the atoms' potentials in each slab's middle, and followed to the interface along any field there.", "check_against_measurements": {"summary": "The valence offsets were compared with published measurements on 103 pairs, whatever face was measured, and the conduction offsets on 40, many of them derived from measured gaps. They were 0.91 and 0.93 eV off (root mean square). Half of the valence offsets were within 0.38 eV, but 19 missed by over 1 eV, and the worst by 3.9 eV. Sorted afterwards, those with a face that is said to be made neutral by a partly filled plane, or with a warning of a field, did no better than predicting no change, and those with a gap of over 6 eV were about 1.2 eV off. The work and the dipole are unchecked. About a fifth of the library was added after this comparison: most of its magnets, ordered alloys and semimetals, every crystal of over 24 atoms, and those with Pr, Nd or a noble gas.", "properties": {"valence offset": {"bar": "missed, with a mean error in a change of 0.92 eV, against a bar of 0.35 and 1.76 for predicting no change", "least_change_taken_as_resolved": "0.95 eV"}, "conduction offset": {"bar": "missed, with a mean error in a change of 0.70 eV, against a bar of 0.35 and 1.42 for predicting no change", "least_change_taken_as_resolved": "0.95 eV"}}}, "warnings": ["Under this face, InGaAs₂'s ordered cell has planes with unlike shares of In and Ga, where a random alloy's are alike. So its bare levels and the values belong to this ordering and ending, and needn't be the alloy's.", "Under this face, AlInAs₂'s ordered cell has planes with unlike shares of In and Al, where a random alloy's are alike. So its bare levels and the values belong to this ordering and ending, and needn't be the alloy's.", "InGaAs₂ is a small ordered cell, which stands for a crystal whose mixed atoms are usually disordered. Its gap and band edges may differ from a random one's by a few tenths of an eV.", "AlInAs₂ is a small ordered cell, which stands for a crystal whose mixed atoms are usually disordered. Its gap and band edges may differ from a random one's by a few tenths of an eV.", "Nothing tests how far the two crystals would react in time, or whether this interface could be grown. Other faces, endings or oxygen contents can give very different values."], "substrate": {"formula": "InGaAs2", "space_group": "P-4m2", "lattice_lengths_A": [4.129, 4.129, 5.929], "face": "(100)", "cells_in_the_ending": 1, "outer_planes_before_relaxing": "GaAs, InAs at 2.1 Å", "on_the_relaxed_bare_face": "each element's outermost atom lies at a depth of 0.0 Å for As, 0.8 Å for Ga and 2.2 Å for In", "hse06_gap_eV": 0.56, "r2scan_rvv10_gap_without_spin_orbit_coupling_eV": 0.33, "spin_orbit_coupling_included": true, "bare_ionisation_energy_eV": 5.18, "bare_electron_affinity_eV": 4.62}, "film": {"formula": "AlInAs2", "space_group": "P-4m2", "lattice_lengths_A": [4.14, 4.14, 5.898], "face": "(100)", "cells_in_the_ending": 1, "outer_planes_before_relaxing": "AlAs, InAs at 2.1 Å", "on_the_relaxed_bare_face": "each element's outermost atom lies at a depth of 0.0 Å for As, 0.8 Å for Al and 2.2 Å for In", "note": "The lattice lengths are the unstrained crystal's, and the bare levels the strained film's.", "hse06_gap_eV": 1.4, "r2scan_rvv10_gap_without_spin_orbit_coupling_eV": 1.22, "spin_orbit_coupling_included": true, "bare_ionisation_energy_eV": 5.45, "bare_electron_affinity_eV": 4.05}, "fit": "1 cell of AlInAs₂(100) on 1 of InGaAs₂(100), with [010] along [010], in 24.5 Å² and 48 atoms; the film is strained by +0.5% and −0.3% in the plane and −0.1% along its normal", "values": {"valence_offset_eV": -0.3, "conduction_offset_eV": 0.54, "work_of_separation_J_per_m2": 1.72, "shortest_distance_across_A": 2.46, "interface_dipole_eV": -0.03, "alignment": "straddling (type I), with the lower conduction edge in InGaAs₂ and the higher valence edge in InGaAs₂"}, "standard_errors": {}, "definitions": {"valence_offset_eV": "The film's valence edge less the substrate's.", "conduction_offset_eV": "The film's conduction edge less the substrate's.", "work_of_separation_J_per_m2": "The energy to part the interface into two relaxed slabs, with the film still strained.", "shortest_distance_across_A": "The shortest distance between an atom of the substrate and one of the film.", "interface_dipole_eV": "How far joining raises the film's levels against the substrate's, from where a common vacuum level puts them."}, "search": ["the learned potential PET-MAD, with D3's dispersion, relaxed 64 placings of 4 pairs of endings, and has a work of separation of 1.70 J/m² for this one", "InGaAs₂ ends, before relaxing and in one cell of its face, in GaAs, InAs at 2.1 Å", "AlInAs₂ ends, before relaxing and in one cell of its face, in AlAs, InAs at 2.1 Å", "InGaAs₂'s indices are on its ordered cell's axes, and its (100) is the (110) face of its parent zincblende", "AlInAs₂'s indices are on its ordered cell's axes, and its (100) is the (110) face of its parent zincblende"], "other_endings": ["in the same DFT with InGaAs₂ ending in InAs, GaAs at 2.1 Å, which ranks 0.08 J/m² behind: valence offset −0.25 eV, conduction offset +0.59 eV, dipole +0.24 eV and work of separation 1.65 J/m², with a bare ionisation energy of 4.96 eV for InGaAs₂ and Al–As nearest across (its joined cell's furthest atom, of As, moved 0.02 Å)", "in the same DFT with InGaAs₂ ending in InAs, GaAs at 2.1 Å and AlInAs₂ ending in InAs, AlAs at 2.1 Å, which ranks 0.23 J/m² behind: valence offset −0.28 eV, conduction offset +0.56 eV, dipole +0.09 eV and work of separation 1.49 J/m², with a bare ionisation energy of 4.96 eV for InGaAs₂, a bare ionisation energy of 5.33 eV for AlInAs₂ and As–In nearest across (its joined cell's furthest atom, of As, moved 0.12 Å)"], "bonding": "shortest distance across 2.46 Å (Al–As, the film's atom first); contacts within 1.17 times their covalent radii and 0.7 Å of both atoms' shortest: Al–As 4.1 per nm² at 2.46 Å, As–Ga 4.1 per nm² at 2.47 Å", "structure": {"cell_A": [[4.129, 0.0, 0.0], [0.0, 5.929, 0.0], [0.0, 0.0, 61.44]], "symbols": "In As Ga As In As Ga As In As Ga As In As Ga As In As Ga As In As Ga As In As Al As In As Al As In As Al As In As Al As In As Al As In As Al As", "substrate_atoms": 24, "positions_from_the_learned_potential_A": [[4.12, 5.51, 7.49], [2.06, 4.1, 6.85], [2.07, 2.98, 9.05], [0.0, 1.6, 9.1], [0.0, 5.92, 11.19], [2.06, 4.31, 11.17], [2.06, 2.96, 13.24], [0.0, 1.6, 13.24], [0.0, 0.0, 15.3], [2.06, 4.33, 15.3], [2.06, 2.96, 17.37], [0.0, 1.6, 17.37], [0.0, 0.0, 19.43], [2.06, 4.33, 19.43], [2.06, 2.96, 21.5], [0.0, 1.6, 21.5], [0.0, 0.0, 23.56], [2.06, 4.33, 23.56], [2.06, 2.95, 25.61], [4.12, 1.59, 25.64], [4.12, 0.01, 27.73], [2.06, 4.32, 27.65], [2.05, 2.98, 29.71], [4.12, 1.59, 29.84], [2.04, 2.51, 53.93], [4.11, 1.12, 54.59], [4.11, 5.91, 52.41], [2.04, 4.55, 52.34], [2.04, 2.93, 50.25], [4.11, 1.31, 50.29], [4.1, 5.91, 48.21], [2.04, 4.56, 48.21], [2.04, 2.95, 46.14], [4.1, 1.33, 46.15], [4.1, 5.91, 44.08], [2.04, 4.56, 44.08], [2.04, 2.95, 42.01], [4.1, 1.33, 42.01], [4.1, 5.91, 39.94], [2.04, 4.56, 39.94], [2.04, 2.95, 37.87], [4.1, 1.33, 37.88], [4.1, 5.9, 35.83], [2.04, 4.55, 35.79], [2.05, 2.96, 33.7], [4.11, 1.34, 33.78], [4.11, 0.01, 31.72], [2.05, 4.56, 31.6]], "relaxed_positions_A": [[4.12, 5.51, 7.49], [2.06, 4.1, 6.85], [2.07, 2.98, 9.05], [0.0, 1.6, 9.1], [0.0, 5.92, 11.19], [2.06, 4.31, 11.17], [2.06, 2.96, 13.24], [0.0, 1.6, 13.24], [0.0, 0.0, 15.3], [2.06, 4.33, 15.3], [2.06, 2.96, 17.37], [0.0, 1.6, 17.37], [0.0, 0.0, 19.43], [2.06, 4.33, 19.43], [2.06, 2.96, 21.5], [0.0, 1.6, 21.5], [0.0, 0.0, 23.56], [2.06, 4.33, 23.56], [2.06, 2.95, 25.61], [4.12, 1.59, 25.64], [4.12, 0.01, 27.74], [2.06, 4.33, 27.65], [2.05, 2.98, 29.7], [4.12, 1.59, 29.84], [2.04, 2.51, 53.95], [4.11, 1.13, 54.61], [4.11, 5.91, 52.43], [2.05, 4.56, 52.36], [2.05, 2.94, 50.27], [4.11, 1.31, 50.31], [4.11, 5.92, 48.23], [2.04, 4.56, 48.23], [2.04, 2.95, 46.16], [4.11, 1.34, 46.16], [4.11, 5.92, 44.1], [2.04, 4.56, 44.09], [2.04, 2.95, 42.03], [4.11, 1.34, 42.03], [4.11, 5.92, 39.96], [2.04, 4.56, 39.96], [2.04, 2.95, 37.89], [4.11, 1.34, 37.89], [4.11, 5.91, 35.84], [2.04, 4.55, 35.8], [2.05, 2.96, 33.71], [4.11, 1.35, 33.8], [4.11, 0.01, 31.73], [2.05, 4.56, 31.6]], "largest_force_eV_per_A": 0.01}, "run_times": ["structure search with the learned potential PET-MAD and D3 (48 atoms): 110 s on 16 vCPUs (Intel Xeon).", "r²SCAN+rVV10 potentials and edges of a bulk crystal in our DFT code, 2 runs (4 atoms): 4 to 6 s each on 16 vCPUs (AMD EPYC).", "HSE06 band edges of a bulk crystal in our DFT code, 2 runs (4 atoms): 7 s each on 16 vCPUs (AMD EPYC).", "r²SCAN+rVV10 relaxation of a slab in our DFT code, 7 runs (24 to 48 atoms): 19 to 90 s each on 16 vCPUs (AMD EPYC, Intel Xeon).", "r²SCAN+rVV10 single point of a slab in our DFT code, 7 runs (24 to 48 atoms): 14 to 203 s each on 16 vCPUs (AMD EPYC, Intel Xeon)."]}